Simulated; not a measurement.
{"formula": "NaSbPo2", "space_group": "C2/c", "property": "band gap", "method": {"name": "HSE06, without phonons or spin–orbit coupling, but for the values that name the coupling", "program": "dft", "known_error": "In our tests on 27 semiconductors to which it gave under 1 eV, HSE06 missed the measured gap by 0.2 eV on average."}, "notes": ["HSE06's band edges were sought on its k-mesh, at points where the ground state's bands lie at or near their edges, and where its own levels pointed to a narrower gap. So a place that symmetry doesn't fix is usually taken from those bands, and is only rough.", "The change that spin–orbit coupling makes to the gap is from HSE06 made self-consistent with it.", "Coordinates of k are in the reciprocal axes of the conventional cell.", "The remaining notes are on the crystal's structure and ground state.", "Nearly all the compounds of Po from which the hull is built are copies of like elements' compounds, so a missing competing phase is likelier than usual."], "caution": "Some of these results are doubtful; see the notes after them.", "structure": {"cell": {"a": 8.842, "b": 9.338, "c": 7.907, "beta": 123.39}, "sites": [["Na", "4e", 0, 0.1508, 0.25], ["Sb", "4e", 0, 0.5948, 0.25], ["Po", "8f", 0.2485, 0.3956, 0.2338]], "relaxed_in": "r²SCAN+rVV10", "starting_structure": "a guess, made by putting other elements into another crystal's structure, with its cell estimated from like compounds, by learned potentials and a fit to DFT's volumes"}, "values": {"band_gap_eV": 0.11, "gap_type": "indirect", "valence_top_at": "near k = (0.11, 1, −0.14)", "conduction_bottom_at": "near k = (0.1, 1, −0.21)", "least_direct_gap_eV": 0.14, "least_direct_gap_at": "near k = (0.1, 1, −0.18)", "band_gap_with_spin_orbit_eV": 0.07, "least_direct_gap_with_spin_orbit_eV": 0.11}, "ground_state": {"method": "r²SCAN+rVV10", "program": "dft", "energy_above_hull_meV_per_atom": 7, "band_gap_eV": 0.0, "band_gap_with_spin_orbit_eV": 0.0, "magnetic_order": "none"}, "notes_on_the_results": {"notes": ["At their nearest, the two edges' k-points lie 0.07 Å⁻¹ apart.", "In so narrow a gap the coupling may have inverted the bands, which this calculation doesn't check.", "The remaining notes are on the crystal's structure and ground state.", "The ground state's bands, in r²SCAN+rVV10, touch or overlap only slightly, and that functional can close a real gap.", "Spin–orbit coupling takes the ground state's density of states at the Fermi level from 0.02 to 0.04 per eV per atom."]}, "run_times": {"this_property": ["HSE06 single point with band energies, 21 runs (8 atoms): from 13 s (3×3×3 k-mesh, bands at 9 k-points) to 72 s (3×3×3 k-mesh, bands at 10 k-points) on 16 vCPUs, summing to 12 min.", "HSE06+SOC single point with band energies, 9 runs (8 atoms, 36 k-points): from 6.1 min (bands at 6 k-points) to 34 min (bands at 10 k-points) on 32 vCPUs (Intel Xeon), summing to 2.7 h.", "Together these used 88 vCPU-hours."]}}